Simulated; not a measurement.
{"title": "Re dissolved in TaB₂", "series": ["Guests in TaB₂, between the sites", "Guests in TaB₂, on the Ta site", "Re in conducting borides, oxides and phosphides, between the sites", "Re in conducting borides, oxides and phosphides, on a metal's site"], "method": "Plane-wave PAW DFT in our DFT code, in a neutral periodic cell of the ideal crystal, of fixed size, at 0 K, with no zero-point energy or spin–orbit coupling. The learned potential PET-OMat-S 1.0 proposed starting structures, and gives none of the values. r²SCAN relaxed them with quicker settings: a 2×2×2 k-mesh, a smearing of 0.2 eV, coarser grids, larger cores for a host's late metals, and plane waves that fade out around 390 eV. r²SCAN's energies are single points at those structures, on a 6×6×5 mesh (interpolated from a coarser one) with that cutoff at 450 eV and a search for lower electronic and magnetic states, and are extrapolated from a smearing of 0.1 eV to none. PBEsol, RPBE and optB86b-vdW gave single points on the coarse mesh, with spin only where r²SCAN has moments and with those structures stretched to each one's own lattice, and take r²SCAN's correction for the mesh. Tantalum has 13 valence electrons.", "definitions": "A solution energy is that of putting one guest atom in the crystal, and is positive where that costs energy. The guest comes from hexagonal close-packed Re. A removed host atom joins its own pure element (body-centred cubic Ta; α-rhombohedral B), so energies for different sites aren't for one equilibrium. A relaxation volume is by how much the defect would swell the crystal at a fixed shape (which the bulk modulus also assumes), from the cell's pressure. The strain energy is roughly what that swelling would take off the solution energy, and hasn't been taken off.", "known_errors": "These solution energies haven't been checked against measurements. In tests, a final mesh 1.6 times as dense moved 9 solution energies by 0.03 eV on average (0.9% of their size, and 0.06 eV at most). Cells of twice the size moved 15 solution energies by 0.05 eV on average (1.4% of their size, and 0.19 eV at most). VASP in our DFT code's place moved 9 solution energies by 0.01 eV on average (0.3% of their size, and 0.03 eV at most).", "host": {"name": "TaB₂", "structure": "AlB₂ type", "space_group": "P6/mmm (191)", "r²SCAN lattice constants, Å": [3.09, 3.09, 3.304], "r²SCAN bulk modulus, GPa": 315, "supercell": "192 sites, at least 12.36 Å from their images", "formation energy, eV per atom": {"r²SCAN": -0.68, "PBEsol": -0.71, "RPBE": -0.63, "optB86b-vdW": -0.66}, "r²SCAN mean Bader charges, e": {"Ta": 1.52, "B": -0.76}}, "sites": {"on the Ta site": {"solution energy, eV": {"against pure Ta": {"r²SCAN": 2.68, "PBEsol": 2.78, "RPBE": 2.51, "optB86b-vdW": 2.66}}, "agreement": "r²SCAN, PBEsol, RPBE and optB86b-vdW put it from 2.51 to 2.78 eV, a spread of 10% of r²SCAN's value.", "in r²SCAN": {"guest's nearest atoms' distances, Å": {"B": [2.21, 2.21, 2.21, 2.21, 2.21, 2.21, 2.7, 2.71, 2.71, 2.71, 2.71, 2.71]}, "guest's Bader charge, e": 0.39, "guest's Bader volume, Å³": 13.7, "guest's moment, μB": 0.0, "relaxation volume, Å³": 0.8, "those distances in the perfect crystal, Å": {"B": [2.43, 2.43, 2.43, 2.43, 2.43, 2.43, 2.43, 2.43, 2.43, 2.43, 2.43, 2.43], "Ta": [3.09, 3.09, 3.09, 3.09, 3.09, 3.09]}, "guest's distance from the site, Å": 0.42, "largest move of a host atom, Å": 0.05, "strain energy of the fixed cell, eV": 0.0, "atoms around the guest (x y z from it, Å)": "B 0.00 -1.80 1.28; B -1.56 -0.90 1.28; B 1.56 -0.90 1.28; B 0.00 1.81 1.27; B -1.56 0.91 1.28; B 1.56 0.91 1.28; B 0.00 -1.75 -2.06; B -1.52 -0.87 -2.06; B 1.52 -0.87 -2.06; B -1.52 0.88 -2.06; B 1.52 0.88 -2.06; B 0.00 1.76 -2.06; Ta 0.00 0.00 2.91; Ta -1.54 -2.67 -0.44; Ta 1.54 -2.67 -0.44; Ta -3.09 0.00 -0.44; Ta 3.09 0.00 -0.44; Ta -1.54 2.67 -0.44; Ta 1.54 2.67 -0.44"}}, "added, as an interstitial": {"solution energy, eV": {"r²SCAN": 8.31, "PBEsol": 8.63, "RPBE": 7.89, "optB86b-vdW": 8.21}, "agreement": "r²SCAN, PBEsol, RPBE and optB86b-vdW put it from 7.89 to 8.63 eV, a spread of 9% of r²SCAN's value.", "in r²SCAN": {"form": "The guest is on a site of B, 0.05 Å from its centre. Empty or shared site: B (1.7 Å from the guest). An atom of B (2.0 Å from the guest) lies off the sites, 1.55 Å from an atom of B. An atom of B (2.0 Å from the guest) lies off the sites, 1.55 Å from an atom of B.", "guest's nearest atoms' distances, Å": {"B": [1.99, 2.0, 2.04, 2.04]}, "guest's moment, μB": 0.0, "relaxation volume, Å³": 27.7, "atoms around the guest (x y z from it, Å)": "B 1.69 1.05 0.00; B -1.69 1.05 0.00; B 0.00 -1.89 0.77; B 0.00 -1.89 -0.77; Ta 0.00 1.90 -1.83; Ta 0.00 1.90 1.83; Ta -1.64 -0.86 -1.90; Ta 1.64 -0.86 -1.90; Ta -1.64 -0.86 1.90; Ta 1.64 -0.86 1.90; B -1.43 -2.62 0.00; B 1.43 -2.62 0.00; B -3.11 0.05 0.00; B 3.11 0.05 0.00; B -1.57 2.77 0.00; B 1.57 2.77 0.00; B 0.00 0.05 -3.38; B 0.00 0.05 3.38; B -3.02 -1.72 0.00; B 3.02 -1.72 0.00", "strain energy of the fixed cell, eV": 0.43}}}, "notes_on_the_results": {"doubts": ["In r²SCAN this ideal crystal would gain by forming vacancies at any chemical potentials, so a real one probably differs from it, and nothing is given for an equilibrium."]}, "run_times": ["r²SCAN relaxation of the perfect supercell, in our DFT code (192 atoms): 106 s on 16 vCPUs (AMD EPYC).", "r²SCAN single points at the full cutoff, on the fine mesh with a search for lower electronic states, and on the coarse mesh, in our DFT code (192 atoms): 583 s on 16 vCPUs (AMD EPYC).", "single points in PBEsol, RPBE, optB86b-vdW, in our DFT code (192 atoms): 155 s on 8 vCPUs (AMD EPYC).", "relaxations of a reference crystal or molecule in each functional, in our DFT code, 8 runs (1 to 36 atoms): 5 to 37 s each on 8 vCPUs (AMD EPYC).", "a search for single sites' forms with the learned potential PET-OMat-S 1.0, which only proposes structures (192 atoms): 147 s on 4 vCPUs (AMD EPYC).", "r²SCAN relaxations of one site, in our DFT code (192 atoms): 348 s on 8 vCPUs (AMD EPYC 9755).", "r²SCAN single points at the full cutoff, on the fine mesh with a search for lower electronic states, and on the coarse mesh, in our DFT code, 9 runs (192 to 193 atoms): 33 to 47 s each on one H100.", "single points in PBEsol, RPBE, optB86b-vdW, in our DFT code, 2 runs (192 to 193 atoms): 11 to 51 s each on one H100.", "a search for forms and paths with the learned potential PET-OMat-S 1.0, which only proposes structures (193 atoms): 5,418 s on 8 vCPUs (Intel Xeon).", "a stretch of the search for the lowest path, which is many r²SCAN relaxations and elastic bands, in our DFT code (193 atoms): 1,791 s on one H100."]}